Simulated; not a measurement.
{"material": "P-3m1 MgBr₂(0001) on Amm2 BaTiO₃(100)", "family": "junctions of semiconductors and insulators", "design": {"substrate": "BaTiO3 Amm2", "film": "MgBr2", "fit": 1}, "method": "One abrupt interface between two stoichiometric slabs in vacuum, at 0 K, with the film strained to the substrate. Indices are on the axes of each space group's standard setting. Each crystal was relaxed beforehand in r²SCAN+rVV10 in VASP. The learned potential PET-MAD ranked its faces and endings, and with D3 chose the arrangement, and but for magnetic metals and some other magnets set the film's thinning and inner displacements and each slab's far face, which DFT holds as they are. r²SCAN+rVV10 in our DFT code (PAW, 480 eV, dipole correction) relaxed up to 6 Å on each side of the interface, and the same atoms of each slab alone, for up to three pairs of endings. The values are those of the pair with the highest work of separation less the cost of its two cuts, which is the potential's less what the bare slabs gain in DFT. Band edges are those of the unstrained bulk crystals in HSE06, plus any spin–orbit shift from r²SCAN in VASP, lined up by the atoms' potentials in each slab's middle, and followed to the interface along any field there.", "check_against_measurements": {"summary": "The valence offsets were compared with published measurements on 103 pairs, whatever face was measured, and the conduction offsets on 40, many of them derived from measured gaps. They were 0.91 and 0.93 eV off (root mean square). Half of the valence offsets were within 0.38 eV, but 19 missed by over 1 eV, and the worst by 3.9 eV. Sorted afterwards, those with a face that is said to be made neutral by a partly filled plane, or with a warning of a field, did no better than predicting no change, and those with a gap of over 6 eV were about 1.2 eV off. The work and the dipole are unchecked. About a fifth of the library was added after this comparison: most of its magnets, ordered alloys and semimetals, every crystal of over 24 atoms, and those with Pr, Nd or a noble gas.", "properties": {"valence offset": {"bar": "missed, with a mean error in a change of 0.92 eV, against a bar of 0.35 and 1.76 for predicting no change", "least_change_taken_as_resolved": "0.95 eV"}, "conduction offset": {"bar": "missed, with a mean error in a change of 0.70 eV, against a bar of 0.35 and 1.42 for predicting no change", "least_change_taken_as_resolved": "0.95 eV"}}}, "warnings": ["Nothing tests how far the two crystals would react in time, or whether this interface could be grown. Other faces, endings or oxygen contents can give very different values."], "substrate": {"formula": "BaTiO3", "space_group": "Amm2", "lattice_lengths_A": [3.972, 5.668, 5.683], "face": "(100)", "cells_in_the_ending": 1, "outer_planes_before_relaxing": "TiO₂, BaO at 2.0 Å", "on_the_relaxed_bare_face": "each element's outermost atom lies at a depth of 0.0 Å for O, 0.1 Å for Ti and 1.9 Å for Ba", "hse06_gap_eV": 3.52, "r2scan_rvv10_gap_without_spin_orbit_coupling_eV": 2.44, "spin_orbit_coupling_included": true, "bare_ionisation_energy_eV": 7.51, "bare_electron_affinity_eV": 4.0}, "film": {"formula": "MgBr2", "space_group": "P-3m1", "lattice_lengths_A": [3.824, 3.824, 6.25], "face": "(0001)", "cells_in_the_ending": 1, "outer_planes_before_relaxing": "Br, Mg at 1.5 Å, Br at 3.0 Å", "on_the_relaxed_bare_face": "each element's outermost atom lies at a depth of 0.0 Å for Br and 1.5 Å for Mg", "note": "The lattice lengths are the unstrained crystal's, and the bare levels the strained film's.", "hse06_gap_eV": 5.46, "r2scan_rvv10_gap_without_spin_orbit_coupling_eV": 5.14, "spin_orbit_coupling_included": true, "bare_ionisation_energy_eV": 7.93, "bare_electron_affinity_eV": 2.47}, "fit": "6 cells of MgBr₂(0001) on 5 of BaTiO₃(100), with [11-20] along [011], in 80.5 Å² and 179 atoms; the film is strained by +5.0% and +1.0% in the plane and −2.0% along its normal", "values": {"valence_offset_eV": -0.62, "conduction_offset_eV": 1.33, "work_of_separation_J_per_m2": 0.27, "shortest_distance_across_A": 3.07, "interface_dipole_eV": -0.2, "alignment": "straddling (type I), with the lower conduction edge in BaTiO₃ and the higher valence edge in BaTiO₃"}, "standard_errors": {}, "definitions": {"valence_offset_eV": "The film's valence edge less the substrate's.", "conduction_offset_eV": "The film's conduction edge less the substrate's.", "work_of_separation_J_per_m2": "The energy to part the interface into two relaxed slabs, with the film still strained.", "shortest_distance_across_A": "The shortest distance between an atom of the substrate and one of the film.", "interface_dipole_eV": "How far joining raises the film's levels against the substrate's, from where a common vacuum level puts them."}, "search": ["the learned potential PET-MAD, with D3's dispersion, relaxed 32 placings of 2 pairs of endings, and has a work of separation of 0.31 J/m² for this one", "BaTiO₃ ends, before relaxing and in one cell of its face, in TiO₂, BaO at 2.0 Å", "MgBr₂ ends, before relaxing and in one cell of its face, in Br, Mg at 1.5 Å, Br at 3.0 Å"], "other_endings": ["in the same DFT with BaTiO₃ ending in BaO, TiO₂ at 2.0 Å, which ranks 0.04 J/m² behind: valence offset −3.84 eV, conduction offset −1.89 eV, dipole +0.18 eV and work of separation 0.24 J/m², with a bare ionisation energy of 3.91 eV for BaTiO₃ and Br–O nearest across (its joined cell's furthest atom, of Ba, moved 0.12 Å)"], "bonding": "shortest distance across 3.07 Å (Br–Ti, the film's atom first); contacts within 1.17 times their covalent radii and 0.7 Å of both atoms' shortest: Br–Ti 1.2 per nm² at 3.07 Å", "structure": {"cell_A": [[4.013, 0.0, 0.0], [0.053, 20.067, 0.0], [0.0, 0.0, 50.4]], "symbols": "Ba O Ti O O Ba O Ti O O Ba O Ti O O Ba O Ti O O Ba O Ti O O Ba O Ti O O Ba O Ti O O Ba O Ti O O Ba O Ti O O Ba O Ti O O Ba O Ti O O Ba O Ti O O Ba O Ti O O Ba O Ti O O Ba O Ti O O Ba O Ti O O Ba O Ti O O Ba O Ti O O Ba O Ti O O Ba O Ti O O Ba O Ti O O Ba O Ti O O Ba O Ti O O Ba O Ti O O Ba O Ti O O Br Mg Br Br Mg Br Br Mg Br Br Mg Br Br Mg Br Br Mg Br Br Mg Br Br Mg Br Br Mg Br Br Mg Br Br Mg Br Br Mg Br Br Mg Br Br Mg Br Br Mg Br Br Mg Br Br Mg Br Br Mg Br", "substrate_atoms": 125, "positions_from_the_learned_potential_A": [[0.06, 20.06, 7.18], [2.07, 2.06, 7.14], [1.98, 1.97, 9.03], [2.05, 0.07, 9.04], [0.07, 2.05, 9.04], [0.01, 0.0, 11.08], [2.07, 2.06, 11.07], [1.97, 1.97, 13.04], [2.06, 0.08, 13.04], [0.09, 2.06, 13.04], [0.01, 0.01, 15.03], [2.07, 2.06, 15.03], [1.97, 1.97, 17.01], [2.06, 0.08, 17.01], [0.09, 2.06, 17.01], [0.01, 0.01, 19.0], [2.07, 2.06, 19.0], [1.95, 1.96, 20.97], [2.06, 0.11, 20.98], [0.11, 2.07, 20.98], [0.01, 0.0, 23.02], [2.07, 2.08, 22.97], [1.95, 1.92, 24.86], [2.09, 0.12, 24.9], [0.16, 2.07, 24.98], [0.02, 4.01, 7.18], [2.08, 6.08, 7.14], [1.99, 5.99, 9.03], [2.06, 4.08, 9.04], [0.08, 6.06, 9.04], [0.02, 4.02, 11.08], [2.08, 6.08, 11.07], [1.98, 5.98, 13.04], [2.07, 4.09, 13.04], [0.1, 6.07, 13.04], [0.02, 4.02, 15.03], [2.08, 6.08, 15.03], [1.98, 5.98, 17.01], [2.07, 4.09, 17.01], [0.1, 6.07, 17.01], [0.02, 4.02, 19.0], [2.08, 6.08, 19.0], [1.96, 5.96, 20.98], [2.08, 4.11, 20.98], [0.12, 6.07, 20.99], [0.02, 4.02, 23.08], [2.08, 6.07, 22.98], [1.97, 5.97, 24.89], [2.11, 4.17, 24.99], [0.17, 6.12, 24.99], [0.03, 8.02, 7.18], [2.09, 10.09, 7.14], [2.01, 10.0, 9.03], [2.07, 8.1, 9.04], [0.09, 10.07, 9.04], [0.03, 8.03, 11.08], [2.09, 10.09, 11.07], [1.99, 9.99, 13.04], [2.08, 8.11, 13.04], [0.11, 10.08, 13.04], [0.03, 8.03, 15.03], [2.09, 10.09, 15.03], [1.99, 9.99, 17.01], [2.08, 8.11, 17.01], [0.11, 10.08, 17.01], [0.03, 8.03, 19.0], [2.09, 10.09, 19.0], [1.97, 9.97, 20.97], [2.08, 8.12, 20.98], [0.13, 10.09, 20.97], [0.03, 8.03, 23.05], [2.1, 10.11, 22.93], [1.97, 10.0, 24.81], [2.11, 8.2, 24.93], [0.16, 10.13, 24.86], [0.04, 12.04, 7.18], [2.1, 14.1, 7.14], [2.02, 14.01, 9.03], [2.08, 12.11, 9.04], [0.1, 14.09, 9.04], [0.04, 12.04, 11.08], [2.1, 14.1, 11.07], [2.0, 14.01, 13.04], [2.09, 12.12, 13.04], [0.12, 14.1, 13.04], [0.04, 12.05, 15.03], [2.1, 14.1, 15.03], [2.0, 14.01, 17.01], [2.09, 12.12, 17.01], [0.12, 14.1, 17.01], [0.04, 12.05, 19.0], [2.1, 14.1, 19.0], [1.98, 13.99, 20.98], [2.09, 12.15, 20.97], [0.14, 14.11, 20.98], [0.03, 12.06, 23.03], [2.1, 14.1, 22.98], [1.98, 13.97, 24.9], [2.12, 12.16, 24.96], [0.19, 14.12, 24.98], [0.05, 16.05, 7.18], [2.11, 18.12, 7.14], [2.03, 18.03, 9.03], [2.09, 16.12, 9.04], [0.11, 18.1, 9.04], [0.05, 16.06, 11.08], [2.11, 18.12, 11.07], [2.01, 18.02, 13.04], [2.1, 16.14, 13.04], [0.13, 18.11, 13.04], [0.05, 16.06, 15.03], [2.11, 18.12, 15.03], [2.01, 18.02, 17.01], [2.1, 16.14, 17.01], [0.13, 18.11, 17.01], [0.05, 16.06, 19.0], [2.11, 18.12, 19.0], [1.99, 17.99, 20.97], [2.11, 16.15, 20.98], [0.15, 18.11, 20.97], [0.05, 16.04, 23.07], [2.12, 18.11, 22.94], [1.99, 18.01, 24.83], [2.13, 16.21, 24.97], [0.19, 18.16, 24.9], [2.28, 18.52, 43.26], [0.27, 19.63, 41.8], [0.27, 17.4, 40.34], [2.28, 18.48, 37.09], [0.28, 19.6, 35.64], [0.27, 17.37, 34.18], [2.28, 18.44, 30.96], [0.27, 19.59, 29.55], [0.27, 17.37, 28.05], [0.26, 15.17, 43.26], [2.27, 16.29, 41.8], [2.26, 14.06, 40.34], [0.27, 15.14, 37.09], [2.28, 16.26, 35.64], [2.27, 14.03, 34.18], [0.26, 15.06, 30.86], [2.27, 16.25, 29.47], [2.27, 14.01, 27.92], [2.26, 11.83, 43.26], [0.25, 12.94, 41.8], [0.25, 10.71, 40.34], [2.26, 11.8, 37.09], [0.26, 12.91, 35.64], [0.25, 10.68, 34.18], [2.28, 11.77, 30.86], [0.27, 12.84, 29.4], [0.27, 10.6, 28.0], [0.24, 8.49, 43.26], [2.25, 9.6, 41.8], [2.25, 7.37, 40.34], [0.25, 8.45, 37.09], [2.26, 9.57, 35.64], [2.25, 7.34, 34.18], [0.24, 8.4, 30.93], [2.25, 9.48, 29.49], [2.25, 7.2, 28.04], [2.24, 5.14, 43.26], [0.24, 6.26, 41.8], [0.23, 4.02, 40.34], [2.25, 5.11, 37.09], [0.24, 6.22, 35.64], [0.24, 3.99, 34.18], [2.24, 5.07, 31.02], [0.23, 6.12, 29.53], [0.22, 3.92, 28.09], [0.23, 1.8, 43.26], [2.23, 2.91, 41.8], [2.23, 0.68, 40.34], [0.23, 1.76, 37.09], [2.24, 2.88, 35.64], [2.23, 0.65, 34.18], [0.22, 1.72, 31.02], [2.23, 2.86, 29.58], [2.23, 0.65, 28.09]], "relaxed_positions_A": [[0.06, 20.06, 7.18], [2.07, 2.06, 7.14], [1.98, 1.97, 9.03], [2.05, 0.07, 9.04], [0.07, 2.05, 9.04], [0.01, 0.0, 11.08], [2.07, 2.06, 11.07], [1.97, 1.97, 13.04], [2.06, 0.08, 13.04], [0.09, 2.06, 13.04], [0.01, 0.01, 15.03], [2.07, 2.06, 15.03], [1.97, 1.97, 17.01], [2.06, 0.08, 17.01], [0.09, 2.06, 17.01], [0.01, 0.01, 19.0], [2.07, 2.06, 19.0], [1.95, 1.96, 20.96], [2.06, 0.11, 20.98], [0.1, 2.07, 20.98], [0.01, 0.01, 23.03], [2.07, 2.08, 22.98], [1.96, 1.93, 24.85], [2.1, 0.12, 24.91], [0.15, 2.08, 24.98], [0.02, 4.01, 7.18], [2.08, 6.08, 7.14], [1.99, 5.99, 9.03], [2.06, 4.08, 9.04], [0.08, 6.06, 9.04], [0.02, 4.02, 11.08], [2.08, 6.08, 11.07], [1.98, 5.98, 13.04], [2.07, 4.09, 13.04], [0.1, 6.07, 13.04], [0.02, 4.02, 15.03], [2.08, 6.08, 15.03], [1.98, 5.98, 17.01], [2.07, 4.09, 17.01], [0.1, 6.07, 17.01], [0.02, 4.02, 19.0], [2.08, 6.08, 19.0], [1.96, 5.96, 20.97], [2.08, 4.11, 20.98], [0.12, 6.07, 20.99], [0.02, 4.03, 23.08], [2.08, 6.07, 22.99], [1.97, 5.97, 24.87], [2.11, 4.16, 24.99], [0.16, 6.12, 24.99], [0.03, 8.02, 7.18], [2.09, 10.09, 7.14], [2.01, 10.0, 9.03], [2.07, 8.1, 9.04], [0.09, 10.07, 9.04], [0.03, 8.03, 11.08], [2.09, 10.09, 11.07], [1.99, 9.99, 13.04], [2.08, 8.11, 13.04], [0.11, 10.08, 13.04], [0.03, 8.03, 15.03], [2.09, 10.09, 15.03], [1.99, 9.99, 17.01], [2.08, 8.11, 17.01], [0.11, 10.08, 17.01], [0.03, 8.03, 19.0], [2.09, 10.09, 19.0], [1.97, 9.97, 20.96], [2.08, 8.12, 20.98], [0.12, 10.08, 20.97], [0.03, 8.03, 23.05], [2.1, 10.11, 22.94], [1.97, 10.0, 24.8], [2.12, 8.2, 24.93], [0.16, 10.13, 24.88], [0.04, 12.04, 7.18], [2.1, 14.1, 7.14], [2.02, 14.01, 9.03], [2.08, 12.11, 9.04], [0.1, 14.09, 9.04], [0.04, 12.04, 11.08], [2.1, 14.1, 11.07], [2.0, 14.01, 13.04], [2.09, 12.12, 13.04], [0.12, 14.1, 13.04], [0.04, 12.05, 15.03], [2.1, 14.1, 15.03], [2.0, 14.01, 17.01], [2.09, 12.12, 17.01], [0.12, 14.1, 17.01], [0.04, 12.05, 19.0], [2.1, 14.1, 19.0], [1.99, 13.99, 20.97], [2.09, 12.14, 20.98], [0.13, 14.1, 20.98], [0.04, 12.07, 23.04], [2.11, 14.11, 22.99], [1.98, 13.98, 24.88], [2.13, 12.16, 24.97], [0.19, 14.12, 24.98], [0.05, 16.05, 7.18], [2.11, 18.12, 7.14], [2.03, 18.03, 9.03], [2.09, 16.12, 9.04], [0.11, 18.1, 9.04], [0.05, 16.06, 11.08], [2.11, 18.12, 11.07], [2.01, 18.02, 13.04], [2.1, 16.14, 13.04], [0.13, 18.11, 13.04], [0.05, 16.06, 15.03], [2.11, 18.12, 15.03], [2.01, 18.02, 17.01], [2.1, 16.14, 17.01], [0.13, 18.11, 17.01], [0.05, 16.06, 19.0], [2.11, 18.12, 19.0], [2.0, 17.99, 20.96], [2.11, 16.14, 20.98], [0.14, 18.11, 20.97], [0.05, 16.05, 23.07], [2.12, 18.11, 22.95], [2.0, 18.01, 24.82], [2.14, 16.21, 24.98], [0.19, 18.16, 24.91], [2.28, 18.52, 43.27], [0.27, 19.63, 41.8], [0.27, 17.4, 40.34], [2.28, 18.49, 37.1], [0.28, 19.6, 35.64], [0.27, 17.37, 34.18], [2.29, 18.44, 30.97], [0.28, 19.58, 29.53], [0.28, 17.36, 28.04], [0.26, 15.18, 43.27], [2.27, 16.29, 41.8], [2.27, 14.06, 40.34], [0.27, 15.14, 37.1], [2.28, 16.26, 35.64], [2.27, 14.03, 34.18], [0.26, 15.06, 30.89], [2.27, 16.24, 29.46], [2.26, 14.0, 27.94], [2.26, 11.83, 43.27], [0.25, 12.95, 41.8], [0.25, 10.71, 40.34], [2.27, 11.8, 37.1], [0.26, 12.91, 35.64], [0.26, 10.69, 34.18], [2.27, 11.77, 30.89], [0.27, 12.85, 29.41], [0.27, 10.6, 28.02], [0.25, 8.49, 43.27], [2.25, 9.6, 41.8], [2.25, 7.37, 40.34], [0.25, 8.45, 37.1], [2.26, 9.57, 35.64], [2.25, 7.34, 34.18], [0.25, 8.4, 30.94], [2.26, 9.49, 29.48], [2.25, 7.21, 28.04], [2.24, 5.14, 43.27], [0.24, 6.26, 41.8], [0.23, 4.02, 40.34], [2.25, 5.11, 37.1], [0.24, 6.22, 35.64], [0.24, 4.0, 34.18], [2.24, 5.07, 31.01], [0.24, 6.13, 29.51], [0.23, 3.92, 28.07], [0.23, 1.8, 43.27], [2.23, 2.91, 41.8], [2.23, 0.68, 40.34], [0.23, 1.76, 37.1], [2.24, 2.88, 35.64], [2.24, 0.65, 34.18], [0.23, 1.72, 31.01], [2.24, 2.85, 29.55], [2.24, 0.64, 28.08]], "largest_force_eV_per_A": 0.046}, "run_times": ["structure search with the learned potential PET-MAD and D3 (179 atoms): 331 s on 16 vCPUs (Intel Xeon).", "r²SCAN+rVV10 potentials and edges of a bulk crystal in our DFT code, 2 runs (3 to 5 atoms): 4 to 17 s each on 16 vCPUs (AMD EPYC, Intel Xeon).", "HSE06 band edges of a bulk crystal in our DFT code, 2 runs (3 to 5 atoms): 5 to 19 s each on 16 vCPUs (AMD EPYC, Intel Xeon).", "r²SCAN+rVV10 relaxation of a slab in our DFT code, 5 runs (54 to 179 atoms): 25 to 2,185 s each on 16 vCPUs (AMD EPYC, Intel Xeon).", "r²SCAN+rVV10 single point of a slab in our DFT code, 5 runs (54 to 179 atoms): 50 to 921 s each on 16 vCPUs (AMD EPYC, Intel Xeon)."]}